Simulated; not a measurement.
{"material": "Pm-3m YZn(100) on Pnma SrHfO₃(101)", "family": "metals on semiconductors and insulators", "design": {"substrate": "SrHfO3", "film": "YZn", "fit": 1}, "method": "One abrupt interface between two stoichiometric slabs in vacuum, at 0 K, with the film strained to the substrate. Indices are on the axes of each space group's standard setting. Each crystal was relaxed beforehand in r²SCAN+rVV10 in VASP. The learned potential PET-MAD ranked its faces and endings, and with D3 chose the arrangement, and but for magnetic metals and some other magnets set the film's thinning and inner displacements and each slab's far face, which DFT holds as they are. r²SCAN+rVV10 in our DFT code (PAW, 480 eV, dipole correction) relaxed up to 6 Å on each side of the interface, and the same atoms of each slab alone, for up to three pairs of endings. The values are those of the pair with the highest work of separation less the cost of its two cuts, which is the potential's less what the bare slabs gain in DFT. Band edges are those of the unstrained bulk crystals in HSE06, plus any spin–orbit shift from r²SCAN in VASP, lined up by the atoms' potentials in each slab's middle, and followed to the interface along any field there.", "check_against_measurements": {"summary": "The barriers were compared with published measurements on 249 pairs, whatever face was measured and with a pair's two barriers related by its measured gap, and were 0.45 eV off for electrons and 0.53 for holes (root mean square), with the largest misses on wide gaps. Their differences between two substrates under one metal beat predicting none, though for electrons only narrowly without the gaps of over 5 eV, but those between two metals on one substrate didn't: they were 0.44 eV off against 0.38, though 70% of those measured at 0.2 eV or more had the right sign. The works were compared with those of 62 pairs, mostly from liquid drops on ceramics or glass and then raised by 28% (the median by which the solid metals' calculated surface energies exceed their liquids' measured surface tensions), and were 0.76 J/m² too high on average, most of all on nitrides, SiC and diamond, and their differences were worse than predicting none (1.04 against 0.54 J/m²). The dipole is unchecked. Where two metals' barriers were calculated to differ by 0.65 eV or more, the measured difference was typically a third of that, so a ranking of metals is the calculation's, and may not hold in real contacts. The 25 electron barriers that were calculated at 0.6 eV or less, with 1.5 eV or more for holes, were 0.5 eV too low on average. About a fifth of the library was added after this comparison: most of its magnets, ordered alloys and semimetals, every crystal of over 24 atoms, and those with Pr, Nd or a noble gas. Eleven electron barriers with those metals, seven of them Cr's, were then 0.77 eV off, or 0.43 without Cr on BN, which was 2.2 eV too low. Three more were stopped unfinished.", "properties": {"electron barrier": {"bar": "missed, with an error in a change of substrate of 0.63 eV, against a bar of 0.40 and 1.31 for predicting no change", "least_change_taken_as_resolved": "0.65 eV"}, "hole barrier": {"bar": "missed, with an error in a change of substrate of 0.80 eV, against a bar of 0.40 and 1.71 for predicting no change", "least_change_taken_as_resolved": "0.8 eV"}}, "failed": {"a barrier's change between two metals on one substrate": "an error of 0.44 eV, against a bar of 0.40 and 0.38 for predicting no change", "work of separation": "an error in a change of 1.04 J/m², against a bar of 0.45 and 0.54 for predicting no change"}}, "known_limit": "Against measurements of liquid metals on crystals with a gap, this method's works of separation did worse than predicting no change. They are those of ideal, clean faces, and can be many times the measured ones, above all on diamond, SiC and nitrides.", "warnings": ["Nothing tests how far the two crystals would react in time, or whether this interface could be grown. Other faces, endings or oxygen contents can give very different values."], "caution": "Some of these results are doubtful; see the notes after them.", "substrate": {"formula": "SrHfO3", "space_group": "Pnma", "lattice_lengths_A": [5.779, 8.146, 5.761], "face": "(101)", "cells_in_the_ending": 1, "outer_planes_before_relaxing": "O₄, Hf₄O₃ at 0.4 Å, O at 0.7 Å, Sr₄O₄ at 2.4 Å", "on_the_relaxed_bare_face": "each element's outermost atom lies at a depth of 0.0 Å for O, 0.4 Å for Hf and 2.1 Å for Sr", "hse06_gap_eV": 5.74, "r2scan_rvv10_gap_without_spin_orbit_coupling_eV": 4.77, "spin_orbit_coupling_included": true, "bare_ionisation_energy_eV": 6.79, "bare_electron_affinity_eV": 1.05}, "film": {"formula": "YZn", "space_group": "Pm-3m", "lattice_lengths_A": [3.553, 3.553, 3.553], "face": "(100)", "cells_in_the_ending": 1, "outer_planes_before_relaxing": "Y, Zn at 1.8 Å", "on_the_relaxed_bare_face": "each element's outermost atom lies at a depth of 0.0 Å for Y and 1.5 Å for Zn", "note": "The lattice lengths are the unstrained crystal's, and the bare levels the strained film's.", "bare_work_function_eV": 3.11}, "fit": "5 cells of YZn(100) on 1 of SrHfO₃(101), with [02-1] along [010], in 66.5 Å² and 140 atoms; the film is strained by +2.7% and +2.5% in the plane and −2.4% along its normal", "values": {"electron_barrier_eV": 0.7, "hole_barrier_eV": 5.05, "work_of_separation_J_per_m2": 1.87, "shortest_distance_across_A": 2.3, "interface_dipole_eV": 1.36}, "standard_errors": {"electron_barrier_eV": 0.08, "hole_barrier_eV": 0.08, "interface_dipole_eV": 0.08}, "definitions": {"electron_barrier_eV": "The substrate's conduction edge less the Fermi level.", "hole_barrier_eV": "The Fermi level less the substrate's valence edge.", "work_of_separation_J_per_m2": "The energy to part the interface into two relaxed slabs, with the film still strained.", "shortest_distance_across_A": "The shortest distance between an atom of the substrate and one of the film.", "interface_dipole_eV": "How far joining raises the film's levels against the substrate's, from where a common vacuum level puts them.", "standard_errors": "Rough allowances for tied endings, a field in a slab, charge in r²SCAN's bands or a semimetal's gap on the k-mesh. They aren't statistical, and leave out the method's own error."}, "search": ["the learned potential PET-MAD, with D3's dispersion, relaxed 32 placings of 4 pairs of endings, and has a work of separation of 2.00 J/m² for this one", "SrHfO₃ ends, before relaxing and in one cell of its face, in O₄, Hf₄O₃ at 0.4 Å, O at 0.7 Å, Sr₄O₄ at 2.4 Å", "YZn ends, before relaxing and in one cell of its face, in Y, Zn at 1.8 Å"], "other_endings": ["in the same DFT with SrHfO₃ ending in Sr₄O₄, O₄ at 1.9 Å, Hf₄O₃ at 2.3 Å, O at 2.5 Å, which ranks 0.47 J/m² behind: electron barrier 0.56 eV, hole barrier 5.19 eV, dipole +3.04 eV and work of separation 1.40 J/m², with a bare ionisation energy of 5.25 eV for SrHfO₃ and Y–O nearest across (its joined cell's furthest atom, of Zn, moved 2.34 Å; less sure, for a rearranged joined cell)", "in the same DFT with SrHfO₃ ending in Sr₄O₄, O₄ at 1.9 Å, Hf₄O₃ at 2.3 Å, O at 2.5 Å and YZn ending in Zn, Y at 1.8 Å, which ranks 0.50 J/m² behind: electron barrier 1.53 eV, hole barrier 4.21 eV, dipole +3.34 eV and work of separation 1.37 J/m², with a bare ionisation energy of 5.25 eV for SrHfO₃, a bare work function of 4.39 eV for YZn and Zn–O nearest across (its joined cell's furthest atom, of Y, moved 1.71 Å; less sure, for a rearranged joined cell)"], "bonding": "shortest distance across 2.30 Å (Y–O, the film's atom first); contacts within 1.17 times their covalent radii and 0.7 Å of both atoms' shortest: Y–O 18.1 per nm² at 2.30–2.70 Å, Zn–Hf 4.5 per nm² at 2.94–3.10 Å, Y–Hf 1.5 per nm² at 3.52 Å", "structure": {"cell_A": [[8.146, 0.0, 0.0], [0.0, 8.16, 0.0], [0.0, 0.0, 46.08]], "symbols": "Sr Sr O O O O Sr Sr O O O O Hf Hf Hf Hf O O O O Sr Sr O O O O Sr Sr O O O O Hf Hf Hf Hf O O O O Sr Sr O O O O Sr Sr O O O O Hf Hf Hf Hf O O O O Sr Sr O O O O Sr Sr O O O O Hf Hf Hf Hf O O O O Sr Sr O O O O Sr Sr O O O O Hf Hf Hf Hf O O O O Zn Y Zn Y Zn Y Zn Y Zn Y Zn Y Zn Y Zn Y Zn Y Zn Y Zn Y Zn Y Zn Y Zn Y Zn Y Zn Y Zn Y Zn Y Zn Y Zn Y", "substrate_atoms": 100, "positions_from_the_learned_potential_A": [[2.04, 6.15, 6.91], [2.04, 1.66, 6.89], [4.4, 4.16, 6.83], [3.72, 7.92, 6.81], [0.35, 7.92, 6.81], [7.81, 4.16, 6.83], [6.11, 2.28, 6.99], [6.11, 6.03, 7.03], [6.11, 0.26, 8.47], [3.7, 1.98, 8.65], [0.37, 1.98, 8.65], [2.04, 4.46, 8.67], [8.12, 8.1, 8.81], [0.02, 4.03, 8.82], [4.06, 4.03, 8.82], [4.1, 8.1, 8.81], [6.11, 3.63, 9.09], [4.45, 6.07, 9.05], [7.77, 6.07, 9.05], [2.04, 7.81, 9.14], [2.04, 1.92, 10.79], [2.04, 5.95, 10.85], [4.37, 0.19, 10.9], [7.85, 0.19, 10.9], [3.78, 3.79, 10.91], [0.29, 3.79, 10.91], [6.11, 6.19, 10.99], [6.11, 2.07, 11.03], [6.11, 4.26, 12.6], [3.78, 6.08, 12.68], [0.29, 6.08, 12.68], [2.04, 0.3, 12.72], [0.0, 4.04, 12.94], [0.0, 8.12, 12.94], [4.07, 8.12, 12.94], [4.07, 4.04, 12.94], [6.11, 7.79, 13.16], [4.36, 2.0, 13.2], [7.85, 2.0, 13.2], [2.04, 3.82, 13.27], [2.04, 6.01, 14.86], [2.04, 1.89, 14.9], [4.36, 4.31, 14.98], [7.85, 4.31, 14.98], [3.78, 7.87, 14.98], [0.29, 7.87, 14.98], [6.11, 2.13, 15.06], [6.11, 6.17, 15.1], [6.11, 0.2, 16.68], [3.78, 2.01, 16.76], [0.29, 2.01, 16.76], [2.04, 4.39, 16.8], [0.0, 8.14, 17.02], [0.0, 4.06, 17.02], [4.07, 4.06, 17.02], [4.07, 8.14, 17.02], [6.11, 3.72, 17.24], [4.36, 6.1, 17.28], [7.85, 6.1, 17.28], [2.04, 7.91, 17.35], [2.04, 1.94, 18.94], [2.04, 5.98, 18.98], [4.36, 0.24, 19.06], [7.85, 0.24, 19.06], [3.78, 3.8, 19.06], [0.29, 3.8, 19.06], [6.11, 6.22, 19.14], [6.11, 2.1, 19.18], [6.11, 4.32, 20.89], [3.77, 6.12, 20.92], [0.29, 6.12, 20.91], [2.03, 0.31, 20.93], [0.03, 4.06, 21.08], [8.13, 0.01, 21.09], [4.08, 8.16, 21.08], [4.05, 4.07, 21.07], [6.1, 7.81, 21.33], [4.36, 2.04, 21.31], [7.85, 2.04, 21.34], [2.04, 3.83, 21.43], [2.0, 6.11, 22.98], [2.09, 1.88, 23.02], [4.27, 4.22, 23.17], [3.81, 8.04, 23.17], [0.23, 7.97, 23.18], [7.96, 4.28, 23.17], [6.08, 2.22, 23.1], [6.17, 6.07, 23.15], [6.11, 0.61, 24.95], [3.73, 2.09, 25.25], [0.65, 2.05, 25.02], [2.04, 4.74, 25.09], [8.08, 0.06, 25.23], [0.07, 3.99, 25.2], [3.98, 4.16, 25.2], [4.12, 8.09, 25.21], [6.14, 3.76, 25.29], [4.69, 6.14, 25.22], [7.8, 6.14, 25.42], [2.07, 7.85, 25.51], [4.52, 3.94, 39.27], [5.33, 6.39, 37.76], [4.52, 3.95, 35.99], [5.33, 6.4, 34.28], [4.52, 3.95, 32.55], [5.21, 6.41, 30.69], [3.93, 4.07, 28.34], [6.14, 5.79, 27.07], [6.15, 0.68, 39.27], [6.96, 3.13, 37.76], [6.15, 0.69, 35.99], [6.96, 3.13, 34.28], [6.15, 0.68, 32.55], [6.86, 3.2, 30.75], [4.44, 8.06, 28.16], [5.75, 2.17, 26.91], [1.26, 2.31, 39.27], [2.07, 4.76, 37.76], [1.26, 2.32, 35.99], [2.07, 4.76, 34.28], [1.26, 2.32, 32.55], [2.06, 4.55, 30.71], [0.09, 3.66, 28.15], [1.73, 6.11, 27.08], [2.89, 7.21, 39.27], [3.7, 1.49, 37.76], [2.89, 7.21, 35.99], [3.7, 1.5, 34.28], [2.89, 7.21, 32.55], [3.78, 1.56, 30.61], [2.55, 7.27, 29.53], [2.13, 1.75, 27.08], [7.78, 5.58, 39.27], [0.44, 8.02, 37.76], [7.78, 5.58, 35.99], [0.44, 8.03, 34.28], [7.78, 5.58, 32.55], [0.52, 8.04, 31.26], [7.92, 5.8, 29.5], [7.48, 0.4, 28.73]], "relaxed_positions_A": [[2.04, 6.15, 6.91], [2.04, 1.66, 6.89], [4.4, 4.16, 6.83], [3.72, 7.92, 6.81], [0.35, 7.92, 6.81], [7.81, 4.16, 6.83], [6.11, 2.28, 6.99], [6.11, 6.03, 7.03], [6.11, 0.26, 8.47], [3.7, 1.98, 8.65], [0.37, 1.98, 8.65], [2.04, 4.46, 8.67], [8.12, 8.1, 8.81], [0.02, 4.03, 8.82], [4.06, 4.03, 8.82], [4.1, 8.1, 8.81], [6.11, 3.63, 9.09], [4.45, 6.07, 9.05], [7.77, 6.07, 9.05], [2.04, 7.81, 9.14], [2.04, 1.92, 10.79], [2.04, 5.95, 10.85], [4.37, 0.19, 10.9], [7.85, 0.19, 10.9], [3.78, 3.79, 10.91], [0.29, 3.79, 10.91], [6.11, 6.19, 10.99], [6.11, 2.07, 11.03], [6.11, 4.26, 12.6], [3.78, 6.08, 12.68], [0.29, 6.08, 12.68], [2.04, 0.3, 12.72], [0.0, 4.04, 12.94], [0.0, 8.12, 12.94], [4.07, 8.12, 12.94], [4.07, 4.04, 12.94], [6.11, 7.79, 13.16], [4.36, 2.0, 13.2], [7.85, 2.0, 13.2], [2.04, 3.82, 13.27], [2.04, 6.01, 14.86], [2.04, 1.89, 14.9], [4.36, 4.31, 14.98], [7.85, 4.31, 14.98], [3.78, 7.87, 14.98], [0.29, 7.87, 14.98], [6.11, 2.13, 15.06], [6.11, 6.17, 15.1], [6.11, 0.2, 16.68], [3.78, 2.01, 16.76], [0.29, 2.01, 16.76], [2.04, 4.39, 16.8], [0.0, 8.14, 17.02], [0.0, 4.06, 17.02], [4.07, 4.06, 17.02], [4.07, 8.14, 17.02], [6.11, 3.72, 17.24], [4.36, 6.1, 17.28], [7.85, 6.1, 17.28], [2.04, 7.91, 17.35], [2.04, 1.94, 18.94], [2.04, 5.98, 18.98], [4.36, 0.24, 19.06], [7.85, 0.24, 19.06], [3.78, 3.8, 19.06], [0.29, 3.8, 19.06], [6.11, 6.22, 19.14], [6.11, 2.1, 19.18], [6.11, 4.33, 20.85], [3.75, 6.11, 20.89], [0.31, 6.11, 20.88], [2.03, 0.33, 20.9], [0.02, 4.06, 21.09], [8.14, -0.0, 21.11], [4.08, 8.15, 21.09], [4.05, 4.07, 21.1], [6.11, 7.77, 21.3], [4.39, 2.03, 21.3], [7.81, 2.03, 21.32], [2.04, 3.8, 21.41], [1.99, 6.12, 23.02], [2.1, 1.85, 23.05], [4.3, 4.24, 23.16], [3.8, 8.03, 23.16], [0.25, 7.96, 23.16], [7.94, 4.29, 23.15], [6.08, 2.22, 23.12], [6.17, 6.09, 23.18], [6.1, 0.58, 24.9], [3.7, 2.08, 25.22], [0.61, 2.04, 24.98], [2.03, 4.69, 25.06], [8.05, 0.02, 25.26], [0.05, 3.97, 25.2], [3.97, 4.14, 25.22], [4.12, 8.07, 25.23], [6.14, 3.71, 25.31], [4.68, 6.13, 25.23], [7.75, 6.13, 25.38], [2.06, 7.8, 25.47], [4.54, 3.88, 39.3], [5.35, 6.32, 37.79], [4.54, 3.88, 36.01], [5.35, 6.33, 34.31], [4.54, 3.88, 32.57], [5.23, 6.39, 30.74], [3.82, 4.04, 28.31], [6.13, 5.75, 27.08], [6.17, 0.61, 39.3], [6.98, 3.06, 37.79], [6.17, 0.62, 36.01], [6.98, 3.06, 34.31], [6.17, 0.62, 32.57], [6.92, 3.13, 30.8], [4.48, 8.03, 28.14], [5.72, 2.13, 26.93], [1.28, 2.24, 39.3], [2.09, 4.69, 37.79], [1.28, 2.25, 36.01], [2.09, 4.7, 34.31], [1.28, 2.25, 32.57], [2.07, 4.53, 30.79], [0.11, 3.61, 28.14], [1.66, 6.05, 27.07], [2.91, 7.14, 39.3], [3.72, 1.43, 37.79], [2.91, 7.14, 36.01], [3.72, 1.43, 34.31], [2.91, 7.14, 32.57], [3.77, 1.57, 30.6], [2.58, 7.22, 29.5], [2.07, 1.67, 27.04], [7.8, 5.51, 39.3], [0.46, 7.95, 37.79], [7.8, 5.51, 36.01], [0.46, 7.96, 34.31], [7.79, 5.51, 32.57], [0.55, 7.94, 31.27], [7.94, 5.73, 29.48], [7.51, 0.31, 28.72]], "largest_force_eV_per_A": 0.034}, "notes_on_the_results": {"warnings": ["The slab of SrHfO₃ carries a field, by which its levels are put 0.50 eV lower at the interface than in its middle. The values are less sure for that.", "The joined cell has rearranged, moving an atom of Zn in YZn by 2.1 Å, and another search could end elsewhere."]}, "run_times": ["structure search with the learned potential PET-MAD and D3 (140 atoms): 227 s on 16 vCPUs (Intel Xeon).", "r²SCAN+rVV10 potentials and edges of a bulk crystal in our DFT code (20 atoms): 13 s on 16 vCPUs (AMD EPYC).", "HSE06 band edges of a bulk crystal in our DFT code (20 atoms): 32 s on 60 vCPUs (AMD EPYC).", "r²SCAN+rVV10 relaxation of a slab in our DFT code (140 atoms): 3,147 s on 16 vCPUs (Intel Xeon).", "r²SCAN+rVV10 single point of a slab in our DFT code, 2 runs (140 atoms): 2,950 to 3,582 s each on 16 vCPUs (Intel Xeon).", "r²SCAN+rVV10 relaxation of a slab in our DFT code, 5 runs (40 to 140 atoms): 36 to 1,227 s each on 16 vCPUs (AMD EPYC, Intel Xeon).", "r²SCAN+rVV10 single point of a slab in our DFT code, 5 runs (40 to 140 atoms): 55 to 555 s each on 16 vCPUs (AMD EPYC, Intel Xeon).", "r²SCAN+rVV10 relaxation of a slab in our DFT code (140 atoms): 1,671 s on 16 vCPUs (Intel Xeon)."]}